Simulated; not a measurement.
{"material": "Pnma SrCaGe(001) on R-3m RbTbSe₂(11-20)", "family": "junctions of semiconductors and insulators", "design": {"substrate": "RbTbSe2", "film": "SrCaGe", "fit": 1}, "method": "One abrupt interface between two stoichiometric slabs in vacuum, at 0 K, with the film strained to the substrate. Indices are on the axes of each space group's standard setting. Each crystal was relaxed beforehand in r²SCAN+rVV10 in VASP. The learned potential PET-MAD ranked its faces and endings, and with D3 chose the arrangement, and but for magnetic metals and some other magnets set the film's thinning and inner displacements and each slab's far face, which DFT holds as they are. r²SCAN+rVV10 in our DFT code (PAW, 480 eV, dipole correction) relaxed up to 6 Å on each side of the interface, and the same atoms of each slab alone, for up to three pairs of endings. The values are those of the pair with the highest work of separation less the cost of its two cuts, which is the potential's less what the bare slabs gain in DFT. Band edges are those of the unstrained bulk crystals in HSE06, plus any spin–orbit shift from r²SCAN in VASP, lined up by the atoms' potentials in each slab's middle, and followed to the interface along any field there.", "check_against_measurements": {"summary": "The valence offsets were compared with published measurements on 103 pairs, whatever face was measured, and the conduction offsets on 40, many of them derived from measured gaps. They were 0.91 and 0.93 eV off (root mean square). Half of the valence offsets were within 0.38 eV, but 19 missed by over 1 eV, and the worst by 3.9 eV. Sorted afterwards, those with a face that is said to be made neutral by a partly filled plane, or with a warning of a field, did no better than predicting no change, and those with a gap of over 6 eV were about 1.2 eV off. The work and the dipole are unchecked. About a fifth of the library was added after this comparison: most of its magnets, ordered alloys and semimetals, every crystal of over 24 atoms, and those with Pr, Nd or a noble gas.", "properties": {"valence offset": {"bar": "missed, with a mean error in a change of 0.92 eV, against a bar of 0.35 and 1.76 for predicting no change", "least_change_taken_as_resolved": "0.95 eV"}, "conduction offset": {"bar": "missed, with a mean error in a change of 0.70 eV, against a bar of 0.35 and 1.42 for predicting no change", "least_change_taken_as_resolved": "0.95 eV"}}}, "known_limit": "Where our DFT code holds a lanthanide's 4f shell in the core, it uses pslibrary's PAW files with an added f projector. That projector was set by agreement with VASP, so a repeat in VASP isn't wholly independent.", "warnings": ["The 4f electrons of Tb are held in the core, as for a trivalent atom, by pslibrary's PAW files with an added f projector that was set by agreement with VASP.", "Nothing tests how far the two crystals would react in time, or whether this interface could be grown. Other faces, endings or oxygen contents can give very different values."], "caution": "Some of these results are doubtful; see the notes after them.", "substrate": {"formula": "RbTbSe2", "space_group": "R-3m", "lattice_lengths_A": [4.215, 4.215, 23.7], "face": "(11-20)", "cells_in_the_ending": 1, "outer_planes_before_relaxing": "RbTbSe₂, RbTbSe₂ at 2.1 Å", "on_the_relaxed_bare_face": "each element's outermost atom lies at a depth of 0.0 Å for Rb, 0.3 Å for Se and 0.7 Å for Tb", "hse06_gap_eV": 2.54, "r2scan_rvv10_gap_without_spin_orbit_coupling_eV": 2.22, "spin_orbit_coupling_included": true, "bare_ionisation_energy_eV": 4.93, "bare_electron_affinity_eV": 2.39}, "film": {"formula": "SrCaGe", "space_group": "Pnma", "lattice_lengths_A": [8.089, 4.923, 9.116], "face": "(001)", "cells_in_the_ending": 1, "outer_planes_before_relaxing": "Sr, CaGe at 0.8 Å, CaGe at 2.5 Å", "on_the_relaxed_bare_face": "each element's outermost atom lies at a depth of 0.0 Å for Sr, 0.9 Å for Ge and 0.9 Å for Ca", "note": "The lattice lengths are the unstrained crystal's, and the bare levels the strained film's.", "hse06_gap_eV": 0.86, "r2scan_rvv10_gap_without_spin_orbit_coupling_eV": 0.73, "spin_orbit_coupling_included": true, "bare_ionisation_energy_eV": 2.62, "bare_electron_affinity_eV": 1.76}, "fit": "3 cells of SrCaGe(001) on 2 of RbTbSe₂(11-20), with [1-10] along [2-201], in 115.3 Å² and 162 atoms; the film is strained by −1.1% and −2.3% in the plane and +1.3% along its normal", "values": {"valence_offset_eV": 2.27, "conduction_offset_eV": 0.59, "work_of_separation_J_per_m2": 0.67, "shortest_distance_across_A": 2.97, "interface_dipole_eV": -0.04, "alignment": "staggered (type II), with the lower conduction edge in RbTbSe₂ and the higher valence edge in SrCaGe"}, "standard_errors": {"valence_offset_eV": 0.2, "conduction_offset_eV": 0.2, "interface_dipole_eV": 0.2}, "definitions": {"valence_offset_eV": "The film's valence edge less the substrate's.", "conduction_offset_eV": "The film's conduction edge less the substrate's.", "work_of_separation_J_per_m2": "The energy to part the interface into two relaxed slabs, with the film still strained.", "shortest_distance_across_A": "The shortest distance between an atom of the substrate and one of the film.", "interface_dipole_eV": "How far joining raises the film's levels against the substrate's, from where a common vacuum level puts them.", "standard_errors": "Rough allowances for tied endings, a field in a slab, charge in r²SCAN's bands or a semimetal's gap on the k-mesh. They aren't statistical, and leave out the method's own error."}, "search": ["the learned potential PET-MAD, with D3's dispersion, relaxed 32 placings, and has a work of separation of 0.73 J/m² for this one", "RbTbSe₂ ends, before relaxing and in one cell of its face, in RbTbSe₂, RbTbSe₂ at 2.1 Å", "SrCaGe ends, before relaxing and in one cell of its face, in Sr, CaGe at 0.8 Å, CaGe at 2.5 Å", "the potential has no spin, and was given Y in place of Tb"], "other_endings": [], "bonding": "shortest distance across 2.97 Å (Ca–Se, the film's atom first); contacts within 1.17 times their covalent radii and 0.7 Å of both atoms' shortest: Ca–Se 0.9 per nm² at 2.97 Å, Sr–Se 4.3 per nm² at 2.99–3.35 Å, Ge–Tb 0.9 per nm² at 3.10 Å, Ge–Rb 0.9 per nm² at 3.51 Å, Sr–Tb 0.9 per nm² at 3.57 Å, Ca–Rb 2.6 per nm² at 3.84–4.27 Å", "structure": {"cell_A": [[-4.867, 7.9, 0.0], [-9.734, -7.9, 0.0], [0.0, 0.0, 56.0]], "symbols": "Rb Tb Se Se Rb Tb Se Se Rb Tb Se Se Rb Tb Se Se Rb Tb Se Se Rb Tb Se Se Rb Tb Se Se Rb Tb Se Se Rb Tb Se Se Rb Tb Se Se Rb Tb Se Se Rb Tb Se Se Rb Tb Se Se Rb Tb Se Se Rb Tb Se Se Rb Tb Se Se Rb Tb Se Se Rb Tb Se Se Sr Ge Ca Ca Ge Sr Sr Ge Ca Ca Ge Sr Sr Ge Ca Ca Ge Sr Sr Ge Ca Ca Ge Sr Sr Ge Ca Ca Ge Sr Sr Ge Ca Ca Ge Sr Sr Ge Ca Ca Ge Sr Sr Ge Ca Ca Ge Sr Sr Ge Ca Ca Ge Sr Sr Ge Ca Ca Ge Sr Sr Ge Ca Ca Ge Sr Sr Ge Ca Ca Ge Sr Sr Ge Ca Ca Ge Sr Sr Ge Ca Ca Ge Sr Sr Ge Ca Ca Ge Sr", "substrate_atoms": 72, "positions_from_the_learned_potential_A": [[-7.3, 0.0, 7.33], [-12.16, -3.95, 8.06], [-4.68, 2.5, 7.57], [-9.91, -2.5, 7.57], [-3.65, -0.0, 9.63], [-6.08, 3.95, 9.58], [-10.88, -5.6, 9.81], [-3.71, 5.6, 9.81], [-7.3, -0.0, 11.9], [-12.17, -3.95, 11.93], [-4.86, 2.42, 11.83], [-9.74, -2.42, 11.83], [-3.65, 0.0, 13.95], [-6.08, 3.95, 13.95], [-10.95, -5.51, 13.95], [-3.65, 5.51, 13.95], [-7.3, 0.0, 16.06], [-12.17, -3.95, 16.06], [-4.87, 2.39, 16.06], [-9.73, -2.39, 16.06], [-3.65, 0.0, 18.17], [-6.08, 3.95, 18.17], [-10.95, -5.51, 18.17], [-3.65, 5.51, 18.17], [-7.28, -0.04, 20.12], [-12.17, -3.93, 20.26], [-4.83, 2.36, 20.38], [-9.77, -2.36, 20.23], [-3.53, 0.02, 22.69], [-6.02, 3.87, 22.49], [-10.96, -5.37, 22.54], [-3.83, 5.69, 22.37], [-7.04, -0.02, 24.54], [-12.11, -3.31, 24.44], [-4.48, 2.6, 24.83], [-9.64, -2.08, 24.13], [-14.6, 0.0, 7.33], [-9.73, 3.95, 8.06], [-7.11, -5.4, 7.57], [-7.48, 5.4, 7.57], [-10.95, -0.0, 9.63], [-8.52, -3.95, 9.58], [-8.45, 2.3, 9.81], [-6.15, -2.3, 9.81], [-14.6, -0.0, 11.9], [-4.87, -3.95, 11.93], [-7.29, -5.48, 11.83], [-7.31, 5.48, 11.83], [-10.95, 0.0, 13.95], [-8.52, -3.95, 13.95], [-8.52, 2.39, 13.95], [-6.08, -2.39, 13.95], [-14.6, 0.0, 16.06], [-9.73, 3.95, 16.06], [-7.3, -5.51, 16.06], [-7.3, 5.51, 16.06], [-10.95, 0.0, 18.17], [-8.52, -3.95, 18.17], [-8.52, 2.39, 18.17], [-6.08, -2.39, 18.17], [-0.08, 0.08, 20.26], [-9.71, 3.95, 20.12], [-7.3, -5.49, 20.29], [-7.28, 5.47, 20.39], [-11.19, 0.18, 22.52], [-8.61, -3.85, 22.33], [-8.42, 2.17, 22.18], [-6.07, -2.32, 22.21], [-0.13, 0.17, 24.93], [-9.8, 3.75, 23.82], [-7.26, -5.16, 24.88], [-7.59, 5.05, 24.67], [-7.25, 4.36, 48.67], [-4.82, 2.65, 47.8], [-4.82, 7.61, 47.79], [-7.25, 1.83, 46.3], [-2.39, -1.21, 46.14], [-4.82, 4.56, 45.36], [-9.68, -7.31, 44.09], [-7.25, 2.79, 43.39], [-7.25, 5.83, 43.08], [-4.81, 3.48, 41.72], [-4.81, 6.52, 41.41], [-7.25, 0.87, 40.74], [-7.25, 4.82, 39.44], [-4.81, 2.57, 38.77], [-4.81, 7.43, 38.46], [-7.25, 1.88, 37.1], [-2.38, -1.16, 36.79], [-4.81, 4.49, 36.12], [-9.68, -7.36, 34.82], [-7.25, 2.79, 34.16], [-7.25, 5.83, 33.84], [-4.81, 3.48, 32.49], [-4.81, 6.52, 32.17], [-7.32, 0.82, 31.48], [-7.25, 4.85, 30.33], [-4.92, 2.69, 29.57], [-4.72, 7.44, 29.13], [-7.29, 1.76, 27.93], [-2.41, -0.97, 28.07], [-5.31, 4.72, 26.91], [-7.25, -3.54, 48.67], [-9.68, 2.65, 47.8], [-4.82, -0.29, 47.79], [-12.12, 1.83, 46.3], [-7.25, -1.21, 46.14], [-4.82, -3.34, 45.36], [-4.81, 0.59, 44.09], [-7.25, -5.11, 43.39], [-7.25, -2.07, 43.08], [-9.68, 3.48, 41.72], [-4.81, -1.38, 41.41], [-12.12, 0.87, 40.74], [-7.25, -3.08, 39.44], [-9.68, 2.57, 38.77], [-4.81, -0.47, 38.46], [-12.12, 1.88, 37.1], [-7.25, -1.16, 36.79], [-4.81, -3.41, 36.12], [-4.81, 0.54, 34.82], [-7.25, -5.11, 34.16], [-7.25, -2.07, 33.84], [-9.68, 3.48, 32.49], [-4.81, -1.38, 32.17], [-12.12, 0.86, 31.48], [-7.22, -3.18, 30.22], [-9.73, 2.51, 29.47], [-4.85, -0.27, 29.4], [-11.93, 1.54, 27.56], [-7.2, -1.13, 27.9], [-4.7, -2.85, 27.17], [-12.11, -3.54, 48.67], [-9.68, -5.25, 47.8], [-9.69, -0.29, 47.79], [-2.38, 1.83, 46.3], [-12.12, -1.21, 46.14], [-9.68, -3.34, 45.36], [-9.68, 0.59, 44.09], [-2.38, 2.79, 43.39], [-12.12, -2.07, 43.08], [-9.68, -4.42, 41.72], [-9.68, -1.38, 41.41], [-2.38, 0.87, 40.74], [-12.11, -3.08, 39.44], [-9.68, -5.33, 38.77], [-9.68, -0.47, 38.46], [-2.38, 1.88, 37.1], [-12.12, -1.16, 36.79], [-9.68, -3.41, 36.12], [-9.68, 0.54, 34.82], [-2.38, 2.79, 34.16], [-12.12, -2.07, 33.84], [-9.68, -4.42, 32.49], [-9.68, -1.38, 32.17], [-2.29, 0.83, 31.37], [-12.12, -3.21, 30.05], [-9.59, -5.35, 29.38], [-9.73, -0.59, 29.17], [-2.67, 1.92, 27.65], [-12.22, -1.73, 27.13], [-9.2, -3.23, 26.83]], "relaxed_positions_A": [[-7.3, 0.0, 7.33], [-12.16, -3.95, 8.06], [-4.68, 2.5, 7.57], [-9.91, -2.5, 7.57], [-3.65, -0.0, 9.63], [-6.08, 3.95, 9.58], [-10.88, -5.6, 9.81], [-3.71, 5.6, 9.81], [-7.3, -0.0, 11.9], [-12.17, -3.95, 11.93], [-4.86, 2.42, 11.83], [-9.74, -2.42, 11.83], [-3.65, 0.0, 13.95], [-6.08, 3.95, 13.95], [-10.95, -5.51, 13.95], [-3.65, 5.51, 13.95], [-7.3, 0.0, 16.06], [-12.17, -3.95, 16.06], [-4.87, 2.39, 16.06], [-9.73, -2.39, 16.06], [-3.65, 0.0, 18.17], [-6.08, 3.95, 18.17], [-10.95, -5.51, 18.17], [-3.65, 5.51, 18.17], [-7.28, -0.05, 20.18], [-12.18, -3.93, 20.29], [-4.84, 2.37, 20.35], [-9.77, -2.36, 20.21], [-3.53, 0.02, 22.69], [-6.02, 3.89, 22.52], [-10.97, -5.36, 22.54], [-3.81, 5.7, 22.34], [-7.02, -0.02, 24.55], [-12.11, -3.31, 24.43], [-4.5, 2.64, 24.74], [-9.64, -2.05, 24.09], [-14.6, 0.0, 7.33], [-9.73, 3.95, 8.06], [-7.11, -5.4, 7.57], [-7.48, 5.4, 7.57], [-10.95, -0.0, 9.63], [-8.52, -3.95, 9.58], [-8.45, 2.3, 9.81], [-6.15, -2.3, 9.81], [-14.6, -0.0, 11.9], [-4.87, -3.95, 11.93], [-7.29, -5.48, 11.83], [-7.31, 5.48, 11.83], [-10.95, 0.0, 13.95], [-8.52, -3.95, 13.95], [-8.52, 2.39, 13.95], [-6.08, -2.39, 13.95], [-14.6, 0.0, 16.06], [-9.73, 3.95, 16.06], [-7.3, -5.51, 16.06], [-7.3, 5.51, 16.06], [-10.95, 0.0, 18.17], [-8.52, -3.95, 18.17], [-8.52, 2.39, 18.17], [-6.08, -2.39, 18.17], [-0.08, 0.09, 20.29], [-9.71, 3.95, 20.15], [-7.29, -5.48, 20.26], [-7.27, 5.47, 20.34], [-11.18, 0.19, 22.48], [-8.59, -3.87, 22.36], [-8.44, 2.2, 22.2], [-6.04, -2.36, 22.24], [-0.18, 0.14, 24.92], [-9.79, 3.76, 23.9], [-7.32, -5.21, 24.8], [-7.56, 5.1, 24.65], [-7.25, 4.34, 48.65], [-4.82, 2.64, 47.78], [-4.82, 7.6, 47.77], [-7.25, 1.82, 46.28], [-2.39, -1.22, 46.11], [-4.82, 4.55, 45.34], [-9.68, -7.33, 44.06], [-7.25, 2.77, 43.37], [-7.25, 5.81, 43.05], [-4.82, 3.46, 41.7], [-4.82, 6.5, 41.38], [-7.25, 0.85, 40.72], [-7.25, 4.8, 39.42], [-4.82, 2.55, 38.75], [-4.82, 7.41, 38.44], [-7.25, 1.86, 37.08], [-2.38, -1.18, 36.77], [-4.82, 4.47, 36.1], [-9.68, -7.38, 34.8], [-7.25, 2.77, 34.14], [-7.25, 5.81, 33.82], [-4.82, 3.46, 32.47], [-4.82, 6.5, 32.15], [-7.32, 0.82, 31.49], [-7.24, 4.86, 30.34], [-4.93, 2.69, 29.54], [-4.71, 7.44, 29.14], [-7.29, 1.74, 27.95], [-2.41, -0.99, 28.04], [-5.32, 4.69, 26.92], [-7.25, -3.56, 48.65], [-9.68, 2.64, 47.78], [-4.82, -0.3, 47.77], [-12.12, 1.82, 46.28], [-7.25, -1.22, 46.11], [-4.82, -3.35, 45.34], [-4.81, 0.57, 44.06], [-7.25, -5.13, 43.37], [-7.25, -2.09, 43.05], [-9.68, 3.46, 41.7], [-4.82, -1.4, 41.38], [-12.12, 0.85, 40.72], [-7.25, -3.1, 39.42], [-9.68, 2.55, 38.75], [-4.82, -0.49, 38.44], [-12.12, 1.86, 37.08], [-7.25, -1.18, 36.77], [-4.82, -3.43, 36.1], [-4.82, 0.52, 34.8], [-7.25, -5.13, 34.14], [-7.25, -2.09, 33.82], [-9.68, 3.46, 32.47], [-4.82, -1.4, 32.15], [-12.12, 0.85, 31.51], [-7.23, -3.17, 30.22], [-9.76, 2.47, 29.44], [-4.85, -0.26, 29.39], [-11.94, 1.54, 27.52], [-7.2, -1.15, 27.87], [-4.67, -2.86, 27.22], [-12.11, -3.56, 48.65], [-9.68, -5.26, 47.78], [-9.69, -0.3, 47.77], [-2.38, 1.82, 46.28], [-12.12, -1.22, 46.11], [-9.68, -3.35, 45.34], [-9.68, 0.57, 44.06], [-2.38, 2.77, 43.37], [-12.12, -2.09, 43.05], [-9.68, -4.44, 41.7], [-9.68, -1.4, 41.38], [-2.38, 0.85, 40.72], [-12.12, -3.1, 39.42], [-9.68, -5.35, 38.75], [-9.68, -0.49, 38.44], [-2.38, 1.86, 37.08], [-12.12, -1.18, 36.77], [-9.68, -3.43, 36.1], [-9.68, 0.52, 34.8], [-2.38, 2.77, 34.14], [-12.12, -2.09, 33.82], [-9.68, -4.44, 32.47], [-9.68, -1.4, 32.15], [-2.29, 0.82, 31.38], [-12.13, -3.23, 30.04], [-9.58, -5.35, 29.33], [-9.74, -0.61, 29.16], [-2.68, 1.91, 27.64], [-12.22, -1.77, 27.11], [-9.18, -3.26, 26.79]], "largest_force_eV_per_A": 0.02}, "notes_on_the_results": {"warnings": ["In r²SCAN's narrower gaps the two crystals' bands overlap, so charge that passes between them may make the offsets too small."]}, "run_times": ["structure search with the learned potential PET-MAD and D3 (162 atoms): 183 s on 16 vCPUs (AMD EPYC).", "r²SCAN+rVV10 potentials and edges of a bulk crystal in our DFT code, 2 runs (4 to 12 atoms): 6 to 16 s each on 16 vCPUs (AMD EPYC).", "HSE06 band edges of a bulk crystal in our DFT code (4 atoms): 34 s on 16 vCPUs (AMD EPYC).", "HSE06 band edges of a bulk crystal in our DFT code (12 atoms): 9 s on 16 vCPUs (AMD EPYC).", "r²SCAN+rVV10 relaxation of a slab in our DFT code, 3 runs (72 to 162 atoms): 66 to 1,087 s each on 16 vCPUs (AMD EPYC, Intel Xeon).", "r²SCAN+rVV10 single point of a slab in our DFT code, 3 runs (72 to 162 atoms): 65 to 453 s each on 16 vCPUs (AMD EPYC, Intel Xeon)."]}